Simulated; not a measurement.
{"material": "P-31m SrSb₂O₆(10-12) on P-4m2 Ga₂AsP(001) [zincblende (100)]", "family": "junctions of semiconductors and insulators", "design": {"substrate": "Ga2AsP", "film": "SrSb2O6", "fit": 1}, "method": "One abrupt interface between two stoichiometric slabs in vacuum, at 0 K, with the film strained to the substrate. Indices are on the axes of each space group's standard setting. Each crystal was relaxed beforehand in r²SCAN+rVV10 in VASP. The learned potential PET-MAD ranked its faces and endings, and with D3 chose the arrangement, and but for magnetic metals and some other magnets set the film's thinning and inner displacements and each slab's far face, which DFT holds as they are. r²SCAN+rVV10 in our DFT code (PAW, 480 eV, dipole correction) relaxed up to 6 Å on each side of the interface, and the same atoms of each slab alone, for up to three pairs of endings. The values are those of the pair with the highest work of separation less the cost of its two cuts, which is the potential's less what the bare slabs gain in DFT. A further search with PET-MAD and D3 then tried Ga₂AsP(001) with endings that keep alternate atoms of a plane, as on a chessboard. Its best pair of endings was relaxed in the same way, with its next if that was within 0.5 J/m², unless the potential put them over 1.5 J/m² behind the first search's best. They're ranked against single points of the first search's leading pair on that build, whose relaxed bare film they use where they share it. In that ranking the cuts' costs are from the bare slabs' DFT energies. Any lead of under 0.4 J/m² then counts as a tie, as does one against a further pair that rests on the cost of a slab whose two faces are unlike. Band edges are those of the unstrained bulk crystals in HSE06, plus any spin–orbit shift, lined up by the atoms' potentials in each slab's middle, and followed to the interface along any field there. The spin–orbit shifts of Ga₂AsP and SrSb₂O₆ are from r²SCAN in VASP.", "check_against_measurements": {"summary": "The valence offsets were compared with published measurements on 103 pairs, whatever face was measured, and the conduction offsets on 40, many of them derived from measured gaps. They were 0.91 and 0.93 eV off (root mean square). Half of the valence offsets were within 0.38 eV, but 19 missed by over 1 eV, and the worst by 3.9 eV. Sorted afterwards, those with a face that is said to be made neutral by a partly filled plane, or with a warning of a field, did no better than predicting no change, and those with a gap of over 6 eV were about 1.2 eV off. The work and the dipole are unchecked. About a fifth of the library was added after this comparison: most of its magnets, ordered alloys and semimetals, every crystal of over 24 atoms, and those with Pr, Nd or a noble gas.", "properties": {"valence offset": {"bar": "missed, with a mean error in a change of 0.92 eV, against a bar of 0.35 and 1.76 for predicting no change", "least_change_taken_as_resolved": "0.95 eV"}, "conduction offset": {"bar": "missed, with a mean error in a change of 0.70 eV, against a bar of 0.35 and 1.42 for predicting no change", "least_change_taken_as_resolved": "0.95 eV"}}}, "warnings": ["Under this face, Ga₂AsP's ordered cell has planes with unlike shares of As and P, where a random alloy's are alike. So its bare levels and the values belong to this ordering and ending, and needn't be the alloy's.", "Ga₂AsP is a small ordered cell, which stands for a crystal whose mixed atoms are usually disordered. Its gap and band edges may differ from a random one's by a few tenths of an eV.", "Nothing tests how far the two crystals would react in time, or whether this interface could be grown. Other faces, endings or oxygen contents can give very different values."], "caution": "Some of these results are doubtful; see the notes after them.", "substrate": {"formula": "Ga2AsP", "space_group": "P-4m2", "lattice_lengths_A": [3.912, 3.912, 5.561], "face": "(001)", "cells_in_the_ending": 2, "outer_planes_before_relaxing": "Ga, P₂ at 1.3 Å, Ga₂ at 2.7 Å", "on_the_relaxed_bare_face": "each element's outermost atom lies at a depth of 0.0 Å for Ga, 0.2 Å for P and 3.1 Å for As", "hse06_gap_eV": 1.76, "r2scan_rvv10_gap_without_spin_orbit_coupling_eV": 1.45, "spin_orbit_coupling_included": true, "bare_ionisation_energy_eV": 5.08, "bare_electron_affinity_eV": 3.32}, "film": {"formula": "SrSb2O6", "space_group": "P-31m", "lattice_lengths_A": [5.286, 5.286, 5.347], "face": "(10-12)", "cells_in_the_ending": 1, "outer_planes_before_relaxing": "SbO, O at 0.5 Å, SrO₂ at 1.0 Å, SbO at 1.6 Å", "on_the_relaxed_bare_face": "each element's outermost atom lies at a depth of 0.0 Å for O, 0.7 Å for Sb and 1.1 Å for Sr", "note": "The lattice lengths are the unstrained crystal's, and the bare levels the strained film's.", "hse06_gap_eV": 4.85, "r2scan_rvv10_gap_without_spin_orbit_coupling_eV": 3.7, "spin_orbit_coupling_included": true, "bare_ionisation_energy_eV": 8.81, "bare_electron_affinity_eV": 3.96}, "fit": "1 cell of SrSb₂O₆(10-12) on 4 of Ga₂AsP(001), with [1-210] along [110], in 61.2 Å² and 136 atoms; the film is strained by +4.7% and +4.4% in the plane and −3.8% along its normal", "values": {"valence_offset_eV": -3.87, "conduction_offset_eV": -0.78, "work_of_separation_J_per_m2": null, "shortest_distance_across_A": 1.85, "interface_dipole_eV": null, "alignment": "staggered (type II), with the lower conduction edge in SrSb₂O₆ and the higher valence edge in Ga₂AsP"}, "standard_errors": {"work_of_separation_J_per_m2": null, "valence_offset_eV": 0.06, "conduction_offset_eV": 0.06, "interface_dipole_eV": null, "shortest_distance_across_A": 0.16}, "definitions": {"valence_offset_eV": "The film's valence edge less the substrate's.", "conduction_offset_eV": "The film's conduction edge less the substrate's.", "work_of_separation_J_per_m2": "The energy to part the interface into two relaxed slabs, with the film still strained.", "shortest_distance_across_A": "The shortest distance between an atom of the substrate and one of the film.", "interface_dipole_eV": "How far joining raises the film's levels against the substrate's, from where a common vacuum level puts them.", "standard_errors": "Rough allowances for tied endings, a field in a slab, charge in r²SCAN's bands or a semimetal's gap on the k-mesh. They aren't statistical, and leave out the method's own error."}, "search": ["Ga₂AsP(001) is made neutral by a partly filled outer plane, and ends, before relaxing and in 2 cells of its face, in Ga, P₂ at 1.3 Å, Ga₂ at 2.7 Å", "SrSb₂O₆ ends, before relaxing and in one cell of its face, in SbO, O at 0.5 Å, SrO₂ at 1.0 Å, SbO at 1.6 Å", "Ga₂AsP's indices are on its ordered cell's axes, and its (001) is the (100) face of its parent zincblende"], "other_endings": null, "bonding": "shortest distance across 1.85 Å (O–Ga, the film's atom first); contacts within 1.17 times their covalent radii and 0.7 Å of both atoms' shortest: O–Ga 6.5 per nm² at 1.85–2.01 Å, Sb–P 3.3 per nm² at 2.52–2.82 Å, Sr–P 3.3 per nm² at 3.07–3.34 Å", "structure": {"cell_A": [[3.912, 3.912, 0.0], [-7.824, 7.824, 0.0], [0.0, 0.0, 51.84]], "symbols": "Ga As As Ga Ga P P Ga Ga As As Ga Ga P P Ga Ga As As Ga Ga P P Ga Ga As As Ga Ga P P Ga Ga As As Ga Ga P P Ga Ga As As Ga Ga P P Ga Ga As As Ga Ga P P Ga Ga As As Ga Ga P P Ga O Sb O O Sr O O Sb O O Sb O O Sr O O Sb O O Sb O O Sr O O Sb O O Sb O O Sr O O Sb O O Sb O O Sr O O Sb O O Sb O O Sr O O Sb O O Sb O O Sr O O Sb O O Sb O O Sr O O Sb O", "substrate_atoms": 64, "positions_from_the_learned_potential_A": [[-1.96, 3.92, 6.55], [3.59, 3.92, 6.66], [0.32, 3.92, 6.66], [0.0, 5.87, 8.19], [-0.0, 1.96, 8.19], [-5.87, 9.77, 9.56], [-1.95, 1.96, 9.56], [1.96, 3.91, 10.89], [-1.96, 3.91, 10.89], [0.0, 0.0, 12.33], [0.0, 3.91, 12.33], [0.0, 5.87, 13.77], [0.0, 1.96, 13.77], [1.96, 1.96, 15.11], [1.96, 5.87, 15.11], [1.96, 3.91, 16.46], [-1.96, 3.91, 16.46], [0.0, 0.0, 17.89], [0.0, 3.91, 17.89], [0.0, 5.87, 19.33], [0.0, 1.96, 19.33], [1.96, 1.96, 20.68], [1.96, 5.87, 20.68], [2.02, 3.92, 22.02], [-1.97, 3.9, 22.01], [-7.78, 7.81, 23.49], [0.03, 3.86, 23.37], [-0.12, 5.87, 24.68], [0.21, 1.97, 24.9], [-5.79, 9.85, 26.42], [1.92, 5.85, 25.87], [1.5, 4.15, 27.43], [-5.87, 7.83, 6.55], [-0.32, 7.83, 6.66], [-3.59, 7.83, 6.66], [-3.91, 9.78, 8.19], [-3.91, 5.87, 8.19], [-1.96, 5.86, 9.56], [-5.87, 5.88, 9.56], [-1.96, 7.82, 10.89], [-5.87, 7.82, 10.89], [-3.91, 3.91, 12.33], [-3.91, 7.82, 12.33], [-3.91, 9.78, 13.77], [-3.91, 5.87, 13.77], [-1.96, 5.87, 15.11], [-1.96, 9.78, 15.11], [-1.96, 7.82, 16.46], [-5.87, 7.82, 16.46], [-3.91, 3.91, 17.89], [-3.91, 7.82, 17.89], [-3.91, 9.78, 19.33], [-3.91, 5.87, 19.33], [-1.96, 5.87, 20.68], [-1.96, 9.78, 20.68], [-2.02, 7.83, 22.03], [-5.84, 7.82, 22.04], [-3.96, 3.97, 23.4], [-3.93, 7.82, 23.53], [-3.9, 9.79, 25.0], [-4.0, 5.84, 24.98], [-1.91, 5.62, 26.18], [-2.0, 9.82, 26.36], [-1.8, 7.67, 27.22], [2.85, 2.91, 45.29], [1.41, 4.04, 44.6], [-0.31, 4.48, 45.14], [-5.29, 7.94, 44.53], [-1.56, 6.35, 44.15], [2.15, 5.66, 44.1], [-2.63, 9.14, 43.97], [-4.58, 9.59, 43.67], [1.46, 2.72, 43.14], [-3.76, 5.87, 43.19], [-5.61, 6.75, 43.0], [-3.63, 11.06, 42.6], [-0.36, 7.14, 42.24], [-0.59, 1.73, 42.08], [-4.88, 8.41, 42.06], [-1.64, 4.6, 41.8], [-3.6, 4.96, 41.41], [-5.43, 5.75, 41.25], [1.1, 5.12, 40.85], [-0.71, 5.99, 40.64], [-2.67, 6.43, 40.35], [0.56, 2.34, 40.01], [-3.65, 8.95, 39.91], [-0.04, 7.73, 39.8], [3.19, 3.59, 39.46], [1.24, 4.06, 39.16], [-0.58, 4.95, 38.95], [-5.77, 8.08, 38.64], [0.24, 1.14, 38.43], [2.2, 5.53, 38.13], [-2.39, 9.21, 37.79], [-2.69, 4.08, 37.68], [0.92, 2.86, 37.58], [-3.67, 6.54, 37.24], [-5.62, 7.01, 36.94], [-7.44, 7.9, 36.73], [-0.9, 7.12, 36.42], [-2.71, 8.0, 36.2], [-4.66, 8.48, 35.91], [-1.43, 4.33, 35.57], [2.18, 3.12, 35.46], [-2.03, 9.72, 35.36], [1.2, 5.58, 35.02], [-0.75, 6.05, 34.72], [-2.57, 6.94, 34.51], [0.06, 2.24, 34.2], [-1.75, 3.13, 33.98], [0.21, 7.52, 33.69], [-4.38, 11.2, 33.34], [-4.68, 6.07, 33.24], [-1.03, 4.83, 33.1], [-5.69, 8.56, 32.77], [0.19, 1.2, 32.5], [-1.62, 2.06, 32.26], [-2.94, 9.18, 32.09], [-4.75, 10.04, 31.79], [1.15, 2.64, 31.39], [-3.38, 6.46, 31.15], [0.27, 5.05, 30.86], [3.79, 3.91, 30.9], [-0.77, 7.77, 30.75], [-2.7, 8.19, 30.41], [-4.52, 9.02, 30.07], [-1.99, 4.47, 29.6], [-3.78, 5.27, 29.63], [-5.68, 5.84, 29.48], [1.82, 5.51, 28.8], [-6.53, 8.14, 28.9], [-2.97, 7.12, 28.73], [0.05, 3.44, 28.34], [-1.85, 3.38, 27.91], [-3.96, 4.0, 28.07]], "relaxed_positions_A": [[-1.96, 3.92, 6.55], [3.59, 3.92, 6.66], [0.32, 3.92, 6.66], [0.0, 5.87, 8.19], [-0.0, 1.96, 8.19], [-5.87, 9.77, 9.56], [-1.95, 1.96, 9.56], [1.96, 3.91, 10.89], [-1.96, 3.91, 10.89], [0.0, 0.0, 12.33], [0.0, 3.91, 12.33], [0.0, 5.87, 13.77], [0.0, 1.96, 13.77], [1.96, 1.96, 15.11], [1.96, 5.87, 15.11], [1.96, 3.91, 16.46], [-1.96, 3.91, 16.46], [0.0, 0.0, 17.89], [0.0, 3.91, 17.89], [0.0, 5.87, 19.33], [0.0, 1.96, 19.33], [1.96, 1.96, 20.68], [1.96, 5.87, 20.68], [2.01, 3.92, 22.01], [-1.97, 3.9, 22.0], [-7.78, 7.82, 23.49], [0.03, 3.87, 23.38], [-0.11, 5.87, 24.68], [0.23, 1.98, 24.91], [-5.78, 9.86, 26.45], [1.93, 5.85, 25.87], [1.52, 4.17, 27.43], [-5.87, 7.83, 6.55], [-0.32, 7.83, 6.66], [-3.59, 7.83, 6.66], [-3.91, 9.78, 8.19], [-3.91, 5.87, 8.19], [-1.96, 5.86, 9.56], [-5.87, 5.88, 9.56], [-1.96, 7.82, 10.89], [-5.87, 7.82, 10.89], [-3.91, 3.91, 12.33], [-3.91, 7.82, 12.33], [-3.91, 9.78, 13.77], [-3.91, 5.87, 13.77], [-1.96, 5.87, 15.11], [-1.96, 9.78, 15.11], [-1.96, 7.82, 16.46], [-5.87, 7.82, 16.46], [-3.91, 3.91, 17.89], [-3.91, 7.82, 17.89], [-3.91, 9.78, 19.33], [-3.91, 5.87, 19.33], [-1.96, 5.87, 20.68], [-1.96, 9.78, 20.68], [-2.02, 7.83, 22.02], [-5.85, 7.82, 22.04], [-3.96, 3.98, 23.4], [-3.93, 7.83, 23.53], [-3.9, 9.8, 25.0], [-4.0, 5.84, 24.98], [-1.9, 5.62, 26.19], [-2.0, 9.83, 26.37], [-1.82, 7.68, 27.22], [2.84, 2.89, 45.27], [1.4, 4.01, 44.57], [-0.32, 4.46, 45.11], [-5.29, 7.92, 44.5], [-1.57, 6.33, 44.12], [2.14, 5.64, 44.07], [-2.63, 9.12, 43.94], [-4.59, 9.57, 43.64], [1.45, 2.7, 43.11], [-3.77, 5.85, 43.16], [-5.62, 6.73, 42.97], [-3.64, 11.04, 42.57], [-0.36, 7.12, 42.21], [-0.59, 1.71, 42.05], [-4.88, 8.39, 42.03], [-1.65, 4.57, 41.77], [-3.61, 4.94, 41.38], [-5.44, 5.73, 41.22], [1.1, 5.1, 40.82], [-0.72, 5.97, 40.61], [-2.67, 6.41, 40.33], [0.55, 2.32, 39.98], [-3.66, 8.93, 39.88], [-0.05, 7.71, 39.77], [3.18, 3.56, 39.43], [1.23, 4.04, 39.13], [-0.58, 4.92, 38.92], [-5.78, 8.06, 38.61], [0.23, 1.12, 38.4], [2.19, 5.51, 38.1], [-2.4, 9.19, 37.76], [-2.7, 4.06, 37.66], [0.91, 2.84, 37.55], [-3.68, 6.52, 37.21], [-5.63, 6.99, 36.91], [-7.45, 7.88, 36.7], [-0.9, 7.1, 36.39], [-2.72, 7.98, 36.17], [-4.67, 8.46, 35.88], [-1.44, 4.31, 35.54], [2.17, 3.1, 35.43], [-2.04, 9.7, 35.33], [1.19, 5.55, 34.99], [-0.76, 6.03, 34.69], [-2.57, 6.92, 34.48], [0.06, 2.22, 34.17], [-1.76, 3.11, 33.95], [0.2, 7.5, 33.66], [-4.39, 11.18, 33.32], [-4.69, 6.05, 33.21], [-1.04, 4.82, 33.09], [-5.71, 8.55, 32.77], [0.18, 1.18, 32.47], [-1.62, 2.04, 32.25], [-2.96, 9.16, 32.09], [-4.76, 10.02, 31.77], [1.14, 2.62, 31.38], [-3.4, 6.45, 31.16], [0.26, 5.04, 30.78], [3.78, 3.89, 30.88], [-0.79, 7.76, 30.76], [-2.71, 8.17, 30.41], [-4.53, 9.0, 30.07], [-2.02, 4.47, 29.64], [-3.79, 5.25, 29.64], [-5.7, 5.82, 29.5], [1.84, 5.53, 28.82], [-6.52, 8.08, 28.84], [-2.99, 7.1, 28.74], [0.05, 3.51, 28.34], [-1.85, 3.4, 27.91], [-3.98, 4.03, 28.07]], "largest_force_eV_per_A": 0.063}, "notes_on_the_results": {"warnings": ["Ga₂AsP's bare levels, and so the dipole, are those of its partly filled plane, and may be far from a real surface's. So may the line-up, where the crystals hardly bond.", "In the slab of SrSb₂O₆, the elements' potentials have shifted from the bulk's by amounts that differ by 0.28 eV, and their mean places its edges.", "Another arrangement ties with the reported one, so its values could have come first."], "why_null": "Values of other_endings, work_of_separation_J_per_m2 and interface_dipole_eV that aren't known to be sound are left out."}, "run_times": ["structure search with the learned potential PET-MAD and D3 (136 atoms): 283 s on 16 vCPUs (AMD EPYC).", "r²SCAN+rVV10 potentials and edges of a bulk crystal in our DFT code, 2 runs (4 to 9 atoms): 5 to 7 s each on 16 vCPUs (AMD EPYC, Intel Xeon).", "HSE06 band edges of a bulk crystal in our DFT code, 2 runs (4 to 9 atoms): 6 to 9 s each on 16 vCPUs (AMD EPYC).", "r²SCAN+rVV10 relaxation of a slab in our DFT code, 5 runs (64 to 136 atoms): 83 to 627 s each on 16 vCPUs (AMD EPYC, Intel Xeon).", "r²SCAN+rVV10 single point of a slab in our DFT code, 5 runs (64 to 136 atoms): 27 to 158 s each on 16 vCPUs (AMD EPYC, Intel Xeon).", "structure search with the learned potential PET-MAD and D3 (136 atoms): 475 s on 16 vCPUs (AMD EPYC).", "r²SCAN+rVV10 single point of a slab in our DFT code, 3 runs (136 atoms): 234 to 331 s each on 16 vCPUs (Intel Xeon).", "r²SCAN+rVV10 single point of a slab in our DFT code, 4 runs (64 to 72 atoms): 60 to 74 s each on 8 vCPUs (AMD EPYC, Intel Xeon).", "potentials and band edges of a bulk crystal in our DFT code, in r²SCAN+rVV10, 2 runs (4 to 9 atoms): 4 to 8 s each on 16 vCPUs (AMD EPYC, Intel Xeon).", "r²SCAN+rVV10 relaxation of a slab in our DFT code, 2 runs (136 atoms): 269 to 474 s each on 32 vCPUs (Intel Xeon).", "r²SCAN+rVV10 relaxation of a slab in our DFT code, 2 runs (64 atoms): 62 to 179 s each on 16 vCPUs (AMD EPYC, Intel Xeon).", "energies of bare slabs, with their faces cut and relaxed, in the learned potential PET-MAD with D3, 2 runs (64 atoms): 22 to 24 s each on 4 vCPUs (AMD EPYC).", "HSE06 band edges of Ga₂AsP, at listed points and over the zone, in our DFT code (4 atoms): 11 s on 16 vCPUs (Intel Xeon).", "HSE06 band edges of SrSb₂O₆, at listed points and over the zone, in our DFT code (9 atoms): 14 s on 16 vCPUs (Intel Xeon)."]}